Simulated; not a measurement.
{"series": "Core-level shifts of the host's atoms around a guest on a site of Zn next to Na on a site of Zn in zinc-blende ZnS", "what_changes": "the guest and the charge, and with them at times the shape or the kind of site", "about": "These values are gathered from the members' own records, and the series may have further members that aren't given here. A pair of members is compared in the methods that have both. The methods disagree on it if two put it in opposite orders, each by more than any stated margin, and it's otherwise too close to tell if one is within that margin. Signs are counted likewise. A percentage is null where the mean size is within the margin. Agreement between methods doesn't show that they're right.", "quantities": [{"quantity": "the S 2p shift of any S that is bonded to H, or else of the defect's own S, or else of the one whose bonds it changes most, or if our count of bonds finds none, of the one within 5.5 Å that has the largest initial-state shift, against its own site in the perfect crystal (or, if it's on none, the mean of the sites), in eV", "methods_and_checks": ["Each is a ΔSCF shift in VASP, with a whole core hole, on r²SCAN's structure in a cell of 216 sites, and is positive for a higher binding energy. A small v is a vacancy. This method missed its lab check: r²SCAN's shifts of hosts' atoms were a mean 56% off those measured for the same bonds at surfaces, at interfaces and in films, mostly too large at charged defects and too small at neutral ones, and its shifts of guests were 89% off. That of Si–H in silicon had the wrong sign, and no metal's line was checked. In our tests on a few gas molecules, the frozen core of this PAW file for S made S 2p shifts about 6% larger than all-electron ΔSCF's in PySCF."], "members": [{"member": "Al_Zn–Na_Zn(0)", "note": "The S is on or near a site of its own, 2.2 Å from the nearest part of the defect, and has 1 Al at 2.22 Å, 2 Zn at 2.34 Å and 1 Na at 2.58 Å. Another S's initial-state shift in r²SCAN is the other way, +0.38 eV against this one's -0.29.", "r²SCAN": -0.07, "HSE06": -0.05, "PBEsol": -0.11}, {"member": "Na_Zn–Na_Zn(0)", "note": "The S is on or near a site of its own, 2.1 Å from the nearest part of the defect, and has 1 S at 2.10 Å, 2 Zn at 2.40 Å and 1 Na at 2.61 Å. Another S's initial-state shift in r²SCAN is the other way, -0.88 eV against this one's +0.99. With the hole the lowest empty level lies only 0.16 eV in PBEsol above the highest filled one, at this k-point. So some charge may have fallen towards that hole, or another final state may lie close by, and this shift is less sure.", "r²SCAN": 1.05, "HSE06": 1.15, "PBEsol": 0.9}], "agreement": {"margin": 0.1, "all methods": {"on_each_member's_sign": {"agree": 1, "disagree": 0, "too_close_to_tell": 1}, "on_each_pair's_order": {"agree": 1, "disagree": 0}}, "HSE06 against r²SCAN": {"on_each_member's_sign": {"agree": 1, "disagree": 0, "too_close_to_tell": 1}, "on_each_pair's_order": {"agree": 1, "disagree": 0}, "mean_difference": 0.06, "mean_absolute_difference_as_percent_of_the_mean_size": 10.7, "mean_absolute_difference_in_changes_between_members_as_percent_of_their_mean_size": 7.1}, "PBEsol against r²SCAN": {"on_each_member's_sign": {"agree": 1, "disagree": 0, "too_close_to_tell": 1}, "on_each_pair's_order": {"agree": 1, "disagree": 0}, "mean_difference": -0.095, "mean_absolute_difference_as_percent_of_the_mean_size": 17.0, "mean_absolute_difference_in_changes_between_members_as_percent_of_their_mean_size": 9.8}}}]}